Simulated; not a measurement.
{"series": "Ordered monolayers: R–COOH → RCOO* + H*; bare MgO(100); 3.25 molecules per nm²", "what_changes": "the tail", "about": "These values are gathered from the members' own records, and the series may have further members that aren't given here. A pair of members is compared in the methods that have both. The methods disagree on it if two put it in opposite orders, each by more than any stated margin, and it's otherwise too close to tell if one is within that margin. Signs are counted likewise. A percentage is null where the mean size is within the margin. Agreement between methods doesn't show that they're right.", "quantities": [{"quantity": "the energy of the equation, per molecule, in eV", "methods_and_checks": ["Plane-wave PAW DFT in VASP 6.6.1, at 0 K with no vibrations. rev-vdW-DF2 relaxed the structures, and r²SCAN+rVV10, optB88-vdW and BEEF-vdW are single points on those. These calculations missed our marks against measured monolayers, as their changes of work function are off by 69 to 87%, mostly too negative, and their energies are unchecked. A second, harder search of 55 random layers found a packing over 0.1 eV lower for 3 of them, by up to 0.3 eV (16%). It moved their changes of work function, which depend strongly on the packing, by about 0.14 eV (12%) on average, and by up to 1.6 eV."], "members": [{"member": "R = butyl", "rev-vdW-DF2": -1.73, "r²SCAN+rVV10": -1.95, "optB88-vdW": -1.99, "BEEF-vdW": -1.52}, {"member": "R = phenyl", "rev-vdW-DF2": -1.68, "r²SCAN+rVV10": -1.95, "optB88-vdW": -1.92, "BEEF-vdW": -1.41}, {"member": "R = octyl", "rev-vdW-DF2": -1.94, "r²SCAN+rVV10": -2.14, "optB88-vdW": -2.31, "BEEF-vdW": -1.69}, {"member": "R = 1H,1H,2H,2H-perfluorodecyl", "rev-vdW-DF2": -2.05, "r²SCAN+rVV10": -2.41, "optB88-vdW": -2.6, "BEEF-vdW": -2.09}, {"member": "R = dodecyl", "rev-vdW-DF2": -2.28, "r²SCAN+rVV10": -2.5, "optB88-vdW": -2.81, "BEEF-vdW": -1.92}], "agreement": {"margin": 0.1, "all methods": {"on_each_member's_sign": {"agree": 5, "disagree": 0}, "on_each_pair's_order": {"agree": 8, "disagree": 1, "too_close_to_tell": 1}}, "r²SCAN+rVV10 against rev-vdW-DF2": {"on_each_member's_sign": {"agree": 5, "disagree": 0}, "on_each_pair's_order": {"agree": 8, "disagree": 0, "too_close_to_tell": 2}, "mean_difference": -0.254, "mean_absolute_difference_as_percent_of_the_mean_size": 13.1, "mean_absolute_difference_in_changes_between_members_as_percent_of_their_mean_size": 24.3}, "optB88-vdW against rev-vdW-DF2": {"on_each_member's_sign": {"agree": 5, "disagree": 0}, "on_each_pair's_order": {"agree": 9, "disagree": 0, "too_close_to_tell": 1}, "mean_difference": -0.39, "mean_absolute_difference_as_percent_of_the_mean_size": 20.1, "mean_absolute_difference_in_changes_between_members_as_percent_of_their_mean_size": 58.6}, "BEEF-vdW against rev-vdW-DF2": {"on_each_member's_sign": {"agree": 5, "disagree": 0}, "on_each_pair's_order": {"agree": 8, "disagree": 1, "too_close_to_tell": 1}, "mean_difference": 0.21, "mean_absolute_difference_as_percent_of_the_mean_size": 11.7, "mean_absolute_difference_in_changes_between_members_as_percent_of_their_mean_size": 56.6}}}, {"quantity": "the change of work function, in eV", "methods_and_checks": ["Plane-wave PAW DFT in VASP 6.6.1, at 0 K with no vibrations. rev-vdW-DF2 relaxed the structures, and r²SCAN+rVV10, optB88-vdW and BEEF-vdW are single points on those. These calculations missed our marks against measured monolayers, as their changes of work function are off by 69 to 87%, mostly too negative, and their energies are unchecked. A second, harder search of 55 random layers found a packing over 0.1 eV lower for 3 of them, by up to 0.3 eV (16%). It moved their changes of work function, which depend strongly on the packing, by about 0.14 eV (12%) on average, and by up to 1.6 eV."], "members": [{"member": "R = butyl", "rev-vdW-DF2": 0.73, "r²SCAN+rVV10": 0.81, "optB88-vdW": 0.74, "BEEF-vdW": 0.84}, {"member": "R = phenyl", "rev-vdW-DF2": 0.45, "r²SCAN+rVV10": 0.52, "optB88-vdW": 0.45, "BEEF-vdW": 0.55}, {"member": "R = octyl", "rev-vdW-DF2": 0.69, "r²SCAN+rVV10": 0.77, "optB88-vdW": 0.7, "BEEF-vdW": 0.79}, {"member": "R = 1H,1H,2H,2H-perfluorodecyl", "rev-vdW-DF2": 2.4, "r²SCAN+rVV10": 2.49, "optB88-vdW": 2.42, "BEEF-vdW": 2.52}, {"member": "R = dodecyl", "rev-vdW-DF2": 0.77, "r²SCAN+rVV10": 0.85, "optB88-vdW": 0.78, "BEEF-vdW": 0.87}], "agreement": {"margin": 0.3, "all methods": {"on_each_member's_sign": {"agree": 5, "disagree": 0}, "on_each_pair's_order": {"agree": 5, "disagree": 0, "too_close_to_tell": 5}}, "r²SCAN+rVV10 against rev-vdW-DF2": {"on_each_member's_sign": {"agree": 5, "disagree": 0}, "on_each_pair's_order": {"agree": 5, "disagree": 0, "too_close_to_tell": 5}, "mean_difference": 0.08, "mean_absolute_difference_as_percent_of_the_mean_size": 7.9, "mean_absolute_difference_in_changes_between_members_as_percent_of_their_mean_size": 1.0}, "optB88-vdW against rev-vdW-DF2": {"on_each_member's_sign": {"agree": 5, "disagree": 0}, "on_each_pair's_order": {"agree": 5, "disagree": 0, "too_close_to_tell": 5}, "mean_difference": 0.01, "mean_absolute_difference_as_percent_of_the_mean_size": 1.0, "mean_absolute_difference_in_changes_between_members_as_percent_of_their_mean_size": 1.0}, "BEEF-vdW against rev-vdW-DF2": {"on_each_member's_sign": {"agree": 5, "disagree": 0}, "on_each_pair's_order": {"agree": 5, "disagree": 0, "too_close_to_tell": 5}, "mean_difference": 0.106, "mean_absolute_difference_as_percent_of_the_mean_size": 10.5, "mean_absolute_difference_in_changes_between_members_as_percent_of_their_mean_size": 1.3}}}]}